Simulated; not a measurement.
{"series": "Ordered monolayers: R = 11-aminoundecyl; bare Mo(110); 4.77 molecules per nm²", "what_changes": "the head", "about": "These values are gathered from the members' own records, and the series may have further members that aren't given here. A pair of members is compared in the methods that have both. The methods disagree on it if two put it in opposite orders, each by more than any stated margin, and it's otherwise too close to tell if one is within that margin. Signs are counted likewise. A percentage is null where the mean size is within the margin. Agreement between methods doesn't show that they're right.", "quantities": [{"quantity": "the energy of the equation, per molecule, in eV", "methods_and_checks": ["Plane-wave PAW DFT in VASP 6.6.1, at 0 K with no vibrations. rev-vdW-DF2 relaxed the structures, and r²SCAN+rVV10, optB88-vdW and BEEF-vdW are single points on those. These calculations missed our marks against measured monolayers, as their changes of work function are off by 69 to 87%, mostly too negative, and their energies are unchecked. A second, harder search of 55 random layers found a packing over 0.1 eV lower for 3 of them, by up to 0.3 eV (16%). It moved their changes of work function, which depend strongly on the packing, by about 0.14 eV (12%) on average, and by up to 1.6 eV."], "members": [{"member": "R–COOH → RCOO* + ½ H₂", "note": "A carboxylate has bent over, and binds through its carbon too, with two single C–O bonds. Its dipole is unlike the upright form's.", "rev-vdW-DF2": -3.27, "r²SCAN+rVV10": -3.45, "optB88-vdW": -3.7, "BEEF-vdW": -2.46}, {"member": "R–PO(OH)₂ → RPO₃H* + ½ H₂", "rev-vdW-DF2": -3.8, "r²SCAN+rVV10": -4.06, "optB88-vdW": -4.3, "BEEF-vdW": -3.09}, {"member": "R–SH → RS* + ½ H₂", "rev-vdW-DF2": -3.4, "r²SCAN+rVV10": -3.6, "optB88-vdW": -3.74, "BEEF-vdW": -2.89}], "agreement": {"margin": 0.1, "all methods": {"on_each_member's_sign": {"agree": 3, "disagree": 0}, "on_each_pair's_order": {"agree": 2, "disagree": 0, "too_close_to_tell": 1}}, "r²SCAN+rVV10 against rev-vdW-DF2": {"on_each_member's_sign": {"agree": 3, "disagree": 0}, "on_each_pair's_order": {"agree": 3, "disagree": 0}, "mean_difference": -0.213, "mean_absolute_difference_as_percent_of_the_mean_size": 6.1, "mean_absolute_difference_in_changes_between_members_as_percent_of_their_mean_size": 15.1}, "optB88-vdW against rev-vdW-DF2": {"on_each_member's_sign": {"agree": 3, "disagree": 0}, "on_each_pair's_order": {"agree": 2, "disagree": 0, "too_close_to_tell": 1}, "mean_difference": -0.423, "mean_absolute_difference_as_percent_of_the_mean_size": 12.1, "mean_absolute_difference_in_changes_between_members_as_percent_of_their_mean_size": 30.2}, "BEEF-vdW against rev-vdW-DF2": {"on_each_member's_sign": {"agree": 3, "disagree": 0}, "on_each_pair's_order": {"agree": 3, "disagree": 0}, "mean_difference": 0.677, "mean_absolute_difference_as_percent_of_the_mean_size": 19.4, "mean_absolute_difference_in_changes_between_members_as_percent_of_their_mean_size": 56.6}}}, {"quantity": "the change of work function, in eV"}]}